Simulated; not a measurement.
{"material": "Pnma LaInO₃(110) on P6₃/mmc MoSe₂(0001)", "family": "junctions of semiconductors and insulators", "design": {"substrate": "MoSe2", "film": "LaInO3", "fit": 1}, "method": "One abrupt interface between two stoichiometric slabs in vacuum, at 0 K, with the film strained to the substrate. Indices are on the axes of each space group's standard setting. Each crystal was relaxed beforehand in r²SCAN+rVV10 in VASP. The learned potential PET-MAD ranked its faces and endings, and with D3 chose the arrangement, and but for magnetic metals and some other magnets set the film's thinning and inner displacements and each slab's far face, which DFT holds as they are. r²SCAN+rVV10 in our DFT code (PAW, 480 eV, dipole correction) relaxed up to 6 Å on each side of the interface, and the same atoms of each slab alone, for up to three pairs of endings. The values are those of the pair with the highest work of separation less the cost of its two cuts, which is the potential's less what the bare slabs gain in DFT. Band edges are those of the unstrained bulk crystals in HSE06, plus any spin–orbit shift from r²SCAN in VASP, lined up by the atoms' potentials in each slab's middle, and followed to the interface along any field there.", "check_against_measurements": {"summary": "The valence offsets were compared with published measurements on 103 pairs, whatever face was measured, and the conduction offsets on 40, many of them derived from measured gaps. They were 0.91 and 0.93 eV off (root mean square). Half of the valence offsets were within 0.38 eV, but 19 missed by over 1 eV, and the worst by 3.9 eV. Sorted afterwards, those with a face that is said to be made neutral by a partly filled plane, or with a warning of a field, did no better than predicting no change, and those with a gap of over 6 eV were about 1.2 eV off. The work and the dipole are unchecked. About a fifth of the library was added after this comparison: most of its magnets, ordered alloys and semimetals, every crystal of over 24 atoms, and those with Pr, Nd or a noble gas.", "properties": {"valence offset": {"bar": "missed, with a mean error in a change of 0.92 eV, against a bar of 0.35 and 1.76 for predicting no change", "least_change_taken_as_resolved": "0.95 eV"}, "conduction offset": {"bar": "missed, with a mean error in a change of 0.70 eV, against a bar of 0.35 and 1.42 for predicting no change", "least_change_taken_as_resolved": "0.95 eV"}}}, "warnings": ["Nothing tests how far the two crystals would react in time, or whether this interface could be grown. Other faces, endings or oxygen contents can give very different values."], "caution": "Some of these results are doubtful; see the notes after them.", "substrate": {"formula": "MoSe2", "space_group": "P6_3/mmc", "lattice_lengths_A": [3.31, 3.31, 13.126], "face": "(0001)", "cells_in_the_ending": 1, "outer_planes_before_relaxing": "Se, Mo at 1.7 Å", "on_the_relaxed_bare_face": "each element's outermost atom lies at a depth of 0.0 Å for Se and 1.7 Å for Mo", "hse06_gap_eV": 1.4, "r2scan_rvv10_gap_without_spin_orbit_coupling_eV": 1.0, "spin_orbit_coupling_included": true, "bare_ionisation_energy_eV": 5.4, "bare_electron_affinity_eV": 4.0}, "film": {"formula": "LaInO3", "space_group": "Pnma", "lattice_lengths_A": [5.941, 8.227, 5.723], "face": "(110)", "cells_in_the_ending": 1, "outer_planes_before_relaxing": "La, O₂ at 0.4 Å, O at 0.8 Å, In₂ at 1.5 Å (the cut goes through a plane of LaO₄, and leaves it partly filled, with O₂)", "on_the_relaxed_bare_face": "each element's outermost atom lies at a depth of 0.0 Å for La, 0.1 Å for O and 1.3 Å for In", "note": "The lattice lengths are the unstrained crystal's, and the bare levels the strained film's.", "hse06_gap_eV": 4.35, "r2scan_rvv10_gap_without_spin_orbit_coupling_eV": 3.51, "spin_orbit_coupling_included": true, "bare_ionisation_energy_eV": 5.92, "bare_electron_affinity_eV": 1.57}, "fit": "1 cell of LaInO₃(110) on 6 of MoSe₂(0001), with [001] along [1-100], in 56.9 Å² and 152 atoms; the film is strained by +0.2% and −2.1% in the plane and +0.9% along its normal", "values": {"valence_offset_eV": -0.83, "conduction_offset_eV": 2.12, "work_of_separation_J_per_m2": 0.36, "shortest_distance_across_A": 3.17, "interface_dipole_eV": -0.3, "alignment": "straddling (type I), with the lower conduction edge in MoSe₂ and the higher valence edge in MoSe₂"}, "standard_errors": {"work_of_separation_J_per_m2": 0.01, "valence_offset_eV": 0.32, "conduction_offset_eV": 0.32, "interface_dipole_eV": 0.17, "shortest_distance_across_A": 0.08}, "definitions": {"valence_offset_eV": "The film's valence edge less the substrate's.", "conduction_offset_eV": "The film's conduction edge less the substrate's.", "work_of_separation_J_per_m2": "The energy to part the interface into two relaxed slabs, with the film still strained.", "shortest_distance_across_A": "The shortest distance between an atom of the substrate and one of the film.", "interface_dipole_eV": "How far joining raises the film's levels against the substrate's, from where a common vacuum level puts them.", "standard_errors": "Rough allowances for tied endings, a field in a slab, charge in r²SCAN's bands or a semimetal's gap on the k-mesh. They aren't statistical, and leave out the method's own error."}, "search": ["the learned potential PET-MAD, with D3's dispersion, relaxed 32 placings of 2 pairs of endings, and has a work of separation of 0.52 J/m² for this one", "MoSe₂ ends, before relaxing and in one cell of its face, in Se, Mo at 1.7 Å", "LaInO₃ ends, before relaxing and in one cell of its face, in La, O₂ at 0.4 Å, O at 0.8 Å, In₂ at 1.5 Å (the cut goes through a plane of LaO₄, and leaves it partly filled, with O₂)"], "other_endings": ["in the same DFT with LaInO₃ ending in O₂, LaO at 0.6 Å, In₂ at 1.4 Å, LaO at 2.2 Å (the cut goes through a plane of LaO₃, and leaves it partly filled, with O₂), which ranks 0.02 J/m² behind: valence offset −1.47 eV, conduction offset +1.48 eV, dipole +0.04 eV and work of separation 0.37 J/m², with a bare ionisation energy of 6.90 eV for LaInO₃ and O–Se nearest across (its joined cell's furthest atom, of O, moved 0.58 Å)", "another pair of endings ties with the first, in this ranking or in the potential's alone, so its values could have come first"], "bonding": "shortest distance across 3.17 Å (O–Se, the film's atom first); contacts within 1.17 times their covalent radii and 0.7 Å of both atoms' shortest: La–Se 5.3 per nm² at 3.26–3.51 Å", "structure": {"cell_A": [[0.0, 5.733, 0.0], [-9.93, 0.0, 0.0], [0.0, 0.0, 60.48]], "symbols": "Se Mo Se Se Mo Se Se Mo Se Se Mo Se Se Mo Se Se Mo Se Se Mo Se Se Mo Se Se Mo Se Se Mo Se Se Mo Se Se Mo Se Se Mo Se Se Mo Se Se Mo Se Se Mo Se Se Mo Se Se Mo Se Se Mo Se Se Mo Se Se Mo Se Se Mo Se Se Mo Se Se Mo Se La O O O In In O La O O O O La O In In O La O O O O La O In In O La O O O O La O In In O La O O O O La O In In O La O O O O La O In In O La O O O O La O In In O La O O O O La O In In O O O La", "substrate_atoms": 72, "positions_from_the_learned_potential_A": [[-4.96, 0.96, 7.7], [-6.62, 1.91, 9.35], [-4.96, 0.95, 11.0], [-6.62, 1.91, 14.29], [-4.96, 0.96, 15.95], [-6.62, 1.91, 17.61], [-4.96, 0.96, 20.85], [-6.62, 1.91, 22.51], [-4.96, 0.96, 24.17], [-6.65, 1.89, 27.43], [-5.0, 0.92, 29.07], [-6.64, 1.88, 30.74], [-6.62, 3.82, 7.7], [-8.27, 4.78, 9.35], [-6.62, 3.82, 11.0], [-8.27, 4.78, 14.29], [-6.62, 3.82, 15.95], [-8.27, 4.78, 17.61], [-6.62, 3.82, 20.85], [-8.27, 4.78, 22.51], [-6.62, 3.82, 24.17], [-8.29, 4.75, 27.43], [-6.64, 3.8, 29.08], [-8.29, 4.75, 30.74], [-1.65, 0.96, 7.7], [-3.31, 1.91, 9.35], [-1.65, 0.95, 11.0], [-3.31, 1.91, 14.29], [-1.66, 0.96, 15.95], [-3.31, 1.91, 17.61], [-1.66, 0.96, 20.85], [-3.31, 1.91, 22.51], [-1.66, 0.96, 24.17], [-3.34, 1.89, 27.41], [-1.67, 0.94, 29.06], [-3.35, 1.9, 30.68], [-3.31, 3.82, 7.7], [-4.96, 4.78, 9.35], [-3.31, 3.82, 11.0], [-4.96, 4.78, 14.29], [-3.31, 3.82, 15.95], [-4.96, 4.78, 17.61], [-3.31, 3.82, 20.85], [-4.96, 4.78, 22.51], [-3.31, 3.82, 24.17], [-5.0, 4.76, 27.41], [-3.34, 3.82, 29.05], [-4.98, 4.76, 30.74], [-8.27, 0.96, 7.7], [-9.93, 1.91, 9.35], [-8.27, 0.95, 11.0], [0.0, 1.91, 14.29], [-8.27, 0.96, 15.95], [0.0, 1.91, 17.61], [-8.27, 0.96, 20.85], [0.0, 1.91, 22.51], [-8.27, 0.96, 24.17], [-0.01, 1.89, 27.42], [-8.29, 0.92, 29.08], [-0.01, 1.9, 30.73], [-9.93, 3.82, 7.7], [-1.65, 4.78, 9.35], [-9.93, 3.82, 11.0], [-1.66, 4.78, 14.29], [0.0, 3.82, 15.95], [-1.66, 4.78, 17.61], [0.0, 3.82, 20.85], [-1.66, 4.78, 22.51], [0.0, 3.82, 24.17], [-1.67, 4.76, 27.41], [-0.01, 3.81, 29.07], [-1.68, 4.75, 30.7], [-2.99, 3.72, 52.78], [-5.11, 2.86, 52.62], [-3.23, 0.23, 52.51], [-0.84, 4.44, 52.17], [-1.43, 0.6, 51.45], [-6.48, 3.6, 51.4], [-2.55, 2.49, 50.86], [-4.56, 0.95, 50.62], [-9.7, 1.41, 50.57], [-7.85, 4.61, 50.32], [-6.68, 1.92, 50.15], [-4.95, 4.39, 50.12], [-0.11, 3.65, 50.09], [-2.21, 5.41, 49.7], [-3.23, 3.65, 49.06], [-8.17, 0.73, 49.23], [-4.25, 1.89, 48.44], [-6.39, 3.54, 48.13], [-1.44, 2.98, 48.1], [-9.56, 5.34, 47.99], [-8.49, 2.45, 47.87], [-6.71, 0.12, 47.7], [-1.73, 0.68, 47.61], [-3.87, 4.73, 47.33], [-4.92, 0.76, 46.7], [-9.88, 3.62, 46.71], [-5.98, 2.51, 46.03], [-8.06, 0.85, 45.75], [-3.14, 1.4, 45.71], [-1.36, 4.76, 45.53], [-0.24, 1.88, 45.45], [-8.41, 4.27, 45.27], [-3.47, 3.7, 45.23], [-5.56, 5.37, 44.95], [-6.62, 3.62, 44.28], [-1.65, 0.76, 44.28], [-7.68, 1.87, 43.6], [-9.76, 3.54, 43.32], [-4.82, 2.97, 43.28], [-3.06, 5.36, 43.1], [-1.94, 2.49, 43.02], [-0.16, 0.11, 42.84], [-5.18, 0.66, 42.8], [-7.26, 4.73, 42.52], [-8.32, 0.76, 41.85], [-3.35, 3.62, 41.85], [-9.38, 2.51, 41.18], [-1.53, 0.85, 40.89], [-6.54, 1.4, 40.85], [-4.76, 4.76, 40.67], [-3.65, 1.88, 40.6], [-1.88, 4.27, 40.41], [-6.87, 3.7, 40.38], [-8.96, 5.37, 40.09], [-0.09, 3.62, 39.42], [-5.06, 0.76, 39.42], [-1.13, 1.86, 38.8], [-3.27, 3.56, 38.48], [-8.22, 2.97, 38.43], [-6.46, 5.3, 38.3], [-5.38, 2.48, 38.17], [-3.56, 0.12, 38.04], [-8.55, 0.67, 37.98], [-0.76, 4.76, 37.7], [-1.78, 0.78, 37.06], [-6.76, 3.6, 36.9], [-2.82, 2.53, 36.43], [-4.89, 0.8, 36.02], [-0.07, 1.5, 35.97], [-8.24, 4.81, 36.02], [-7.09, 1.74, 35.8], [-5.23, 4.27, 35.59], [-0.42, 3.83, 35.49], [-2.48, 5.34, 35.3], [-3.58, 3.48, 34.66], [-8.44, 0.72, 34.71], [-4.19, 1.59, 33.99], [-1.76, 3.11, 33.65], [-9.8, 5.57, 33.58], [-1.98, 0.86, 33.38]], "relaxed_positions_A": [[-4.96, 0.96, 7.7], [-6.62, 1.91, 9.35], [-4.96, 0.95, 11.0], [-6.62, 1.91, 14.29], [-4.96, 0.96, 15.95], [-6.62, 1.91, 17.61], [-4.96, 0.96, 20.85], [-6.62, 1.91, 22.51], [-4.96, 0.96, 24.17], [-6.62, 1.92, 27.43], [-4.97, 0.96, 29.07], [-6.62, 1.92, 30.75], [-6.62, 3.82, 7.7], [-8.27, 4.78, 9.35], [-6.62, 3.82, 11.0], [-8.27, 4.78, 14.29], [-6.62, 3.82, 15.95], [-8.27, 4.78, 17.61], [-6.62, 3.82, 20.85], [-8.27, 4.78, 22.51], [-6.62, 3.82, 24.17], [-8.27, 4.79, 27.43], [-6.62, 3.83, 29.08], [-8.27, 4.79, 30.75], [-1.65, 0.96, 7.7], [-3.31, 1.91, 9.35], [-1.65, 0.95, 11.0], [-3.31, 1.91, 14.29], [-1.66, 0.96, 15.95], [-3.31, 1.91, 17.61], [-1.66, 0.96, 20.85], [-3.31, 1.91, 22.51], [-1.66, 0.96, 24.17], [-3.31, 1.92, 27.41], [-1.65, 0.98, 29.06], [-3.32, 1.94, 30.7], [-3.31, 3.82, 7.7], [-4.96, 4.78, 9.35], [-3.31, 3.82, 11.0], [-4.96, 4.78, 14.29], [-3.31, 3.82, 15.95], [-4.96, 4.78, 17.61], [-3.31, 3.82, 20.85], [-4.96, 4.78, 22.51], [-3.31, 3.82, 24.17], [-4.97, 4.79, 27.41], [-3.31, 3.85, 29.06], [-4.96, 4.79, 30.74], [-8.27, 0.96, 7.7], [-9.93, 1.91, 9.35], [-8.27, 0.95, 11.0], [0.0, 1.91, 14.29], [-8.27, 0.96, 15.95], [0.0, 1.91, 17.61], [-8.27, 0.96, 20.85], [0.0, 1.91, 22.51], [-8.27, 0.96, 24.17], [0.01, 1.93, 27.42], [-8.27, 0.96, 29.09], [0.01, 1.93, 30.73], [-9.93, 3.82, 7.7], [-1.65, 4.78, 9.35], [-9.93, 3.82, 11.0], [-1.66, 4.78, 14.29], [0.0, 3.82, 15.95], [-1.66, 4.78, 17.61], [0.0, 3.82, 20.85], [-1.66, 4.78, 22.51], [0.0, 3.82, 24.17], [-1.64, 4.79, 27.41], [0.01, 3.84, 29.08], [-1.65, 4.78, 30.71], [-2.99, 3.71, 52.77], [-5.11, 2.85, 52.61], [-3.24, 0.23, 52.5], [-0.84, 4.43, 52.15], [-1.43, 0.6, 51.44], [-6.48, 3.6, 51.38], [-2.55, 2.49, 50.84], [-4.57, 0.95, 50.61], [-9.7, 1.4, 50.55], [-7.85, 4.6, 50.31], [-6.68, 1.92, 50.14], [-4.95, 4.38, 50.1], [-0.11, 3.65, 50.08], [-2.21, 5.4, 49.69], [-3.23, 3.64, 49.04], [-8.17, 0.73, 49.21], [-4.25, 1.88, 48.42], [-6.4, 3.54, 48.12], [-1.45, 2.97, 48.09], [-9.57, 5.33, 47.97], [-8.49, 2.44, 47.85], [-6.72, 0.11, 47.69], [-1.73, 0.68, 47.6], [-3.87, 4.72, 47.31], [-4.92, 0.75, 46.69], [-9.88, 3.61, 46.69], [-5.98, 2.5, 46.02], [-8.06, 0.84, 45.73], [-3.14, 1.39, 45.69], [-1.36, 4.75, 45.52], [-0.25, 1.88, 45.44], [-8.41, 4.27, 45.25], [-3.47, 3.69, 45.22], [-5.56, 5.37, 44.93], [-6.62, 3.61, 44.26], [-1.66, 0.75, 44.26], [-7.68, 1.86, 43.59], [-9.77, 3.54, 43.3], [-4.83, 2.96, 43.27], [-3.07, 5.35, 43.08], [-1.95, 2.48, 43.01], [-0.17, 0.1, 42.83], [-5.18, 0.65, 42.79], [-7.26, 4.72, 42.5], [-8.32, 0.75, 41.83], [-3.35, 3.61, 41.83], [-9.38, 2.5, 41.16], [-1.53, 0.84, 40.87], [-6.55, 1.39, 40.83], [-4.77, 4.75, 40.66], [-3.65, 1.88, 40.58], [-1.89, 4.27, 40.4], [-6.87, 3.69, 40.36], [-8.97, 5.37, 40.08], [-0.09, 3.61, 39.4], [-5.06, 0.75, 39.4], [-1.13, 1.87, 38.76], [-3.28, 3.55, 38.48], [-8.24, 2.96, 38.39], [-6.45, 5.3, 38.25], [-5.38, 2.47, 38.13], [-3.57, 0.1, 38.01], [-8.54, 0.66, 37.98], [-0.75, 4.76, 37.68], [-1.79, 0.77, 37.06], [-6.77, 3.6, 36.88], [-2.82, 2.51, 36.38], [-4.91, 0.79, 36.01], [-0.12, 1.46, 35.86], [-8.26, 4.79, 35.97], [-7.1, 1.74, 35.79], [-5.26, 4.28, 35.53], [-0.43, 3.8, 35.51], [-2.48, 5.32, 35.3], [-3.59, 3.48, 34.64], [-8.42, 0.7, 34.68], [-4.18, 1.58, 33.95], [-1.77, 3.16, 33.6], [-9.73, 5.59, 33.44], [-1.94, 0.88, 33.46]], "largest_force_eV_per_A": 0.045}, "notes_on_the_results": {"warnings": ["LaInO₃'s bare levels, and so the dipole, are those of its partly filled plane, and may be far from a real surface's. So may the line-up, where the crystals hardly bond."]}, "run_times": ["structure search with the learned potential PET-MAD and D3 (152 atoms): 269 s on 16 vCPUs (AMD EPYC).", "r²SCAN+rVV10 potentials and edges of a bulk crystal in our DFT code, 2 runs (6 to 20 atoms): 5 to 13 s each on 16 vCPUs (AMD EPYC).", "HSE06 band edges of a bulk crystal in our DFT code (6 atoms): 9 s on 16 vCPUs (AMD EPYC).", "HSE06 band edges of a bulk crystal in our DFT code (20 atoms): 16 s on 60 vCPUs (AMD EPYC).", "r²SCAN+rVV10 relaxation of a slab in our DFT code, 5 runs (72 to 152 atoms): 78 to 1,656 s each on 16 vCPUs (AMD EPYC).", "r²SCAN+rVV10 single point of a slab in our DFT code, 5 runs (72 to 152 atoms): 35 to 348 s each on 16 vCPUs (AMD EPYC, Intel Xeon)."]}